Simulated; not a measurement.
{"material": "amorphous As₂₉Ge₂₆S₂₈.₄Se₁₆.₆", "family": "chalcogenide glasses", "design": {"Ge": 26, "As": 29, "Sb": 0, "Si": 0, "Ga": 0, "chalcogens": {"S": 63, "Se": 37}}, "nominal_atomic_percent": {"As": 29, "Ge": 26, "S": 28.35, "Se": 16.65}, "method": "One small cell of this glass, which a learned potential quenched from the melt. r²SCAN-D3 in the DFT code relaxed the atoms without spin, in a cell whose volume the potential had set, and HSE06 was run on the result. A gap lies between a cell's highest filled and lowest empty levels at Γ. The gap without tail states leaves about four orbitals per hundred atoms out of each band. The formation energy is from the elements' crystals, with no correction. The quench is many orders of magnitude faster than any real melt's, and the glass has no hydrogen or pores, so a deposited film may be denser or lighter. This composition may crystallise or unmix when it is really melted. In tests r²SCAN-D3 lowered the potential's resting cells by 20 to 75 meV/atom, so the potential's structures are approximate.", "check_against_measurements": "None of these values has been checked against measurements.", "atoms_in_the_cell": {"As": 22, "Ge": 21, "S": 22, "Se": 13}, "shows_crystalline_order": false, "formation_energy_ev_per_atom": -0.084, "r2scan_gap_ev": 0.742, "r2scan_gap_without_tail_states_ev": 1.343, "hse06_gap_ev": 1.12, "hse06_gap_without_tail_states_ev": 1.767, "relaxation": {"converged": true, "steps": 13, "energy_change_ev": -2.322, "largest_force_left_ev_per_angstrom": 0.049}, "structure_from_the_learned_potential": {"cubic_cell_side_angstrom": 12.867, "positions_angstrom": {"As": [[1.795, 8.678, 6.85], [2.952, 5.907, 0.103], [9.979, 8.303, 12.716], [12.329, 9.499, 7.245], [8.262, 6.527, 12.369], [12.33, 11.448, 5.715], [4.398, 0.841, 6.399], [2.616, 2.564, 6.932], [5.957, 6.149, 1.928], [1.81, 4.768, 1.973], [5.018, 4.536, 0.295], [0.121, 5.674, 10.821], [1.391, 2.795, 4.701], [11.936, 2.136, 5.341], [0.083, 5.978, 5.812], [3.944, 3.274, 2.128], [4.875, 4.889, 3.779], [3.926, 7.546, 1.687], [11.371, 7.771, 5.725], [2.866, 6.324, 3.589], [5.469, 1.117, 2.543], [4.227, 0.613, 0.494]], "Ge": [[4.714, 1.821, 10.253], [7.495, 2.135, 7.844], [10.92, 2.424, 3.106], [8.58, 10.314, 0.044], [1.055, 2.004, 10.083], [10.903, 8.67, 10.504], [3.826, 0.194, 4.072], [3.14, 11.695, 11.494], [5.848, 7.986, 5.881], [3.431, 10.639, 4.316], [7.974, 8.11, 8.73], [11.718, 12.008, 10.942], [9.858, 11.856, 3.19], [11.138, 4.463, 5.507], [12.665, 10.224, 3.621], [6.942, 8.043, 10.993], [8.272, 3.218, 11.021], [4.429, 7.837, 8.708], [9.143, 6.939, 6.771], [9.104, 0.788, 10.108], [11.239, 3.555, 12.739]], "S": [[10.076, 11.473, 5.405], [8.832, 5.456, 10.473], [5.809, 3.278, 8.98], [5.177, 9.203, 4.133], [11.777, 11.596, 2.087], [1.735, 0.844, 3.604], [6.607, 10.104, 11.868], [9.083, 3.248, 0.303], [4.985, 6.982, 10.68], [11.736, 6.904, 9.394], [12.644, 9.992, 10.954], [7.45, 0.002, 8.772], [11.449, 8.338, 3.534], [9.711, 12.229, 12.153], [3.951, 12.712, 9.573], [12.278, 2.191, 1.324], [1.869, 9.781, 2.939], [11.052, 0.092, 9.064], [1.09, 1.261, 7.948], [7.717, 7.132, 5.026], [2.363, 8.556, 9.038], [9.557, 4.728, 7.071]], "Se": [[0.858, 0.281, 11.773], [6.306, 2.059, 5.674], [6.076, 9.486, 7.804], [9.47, 9.907, 9.083], [2.897, 3.31, 10.717], [2.68, 10.878, 6.559], [10.208, 4.691, 3.311], [8.126, 10.442, 2.365], [8.948, 1.141, 2.911], [4.522, 6.309, 6.909], [6.144, 1.269, 12.088], [11.965, 5.812, 0.13], [11.871, 3.389, 10.352]]}}, "structure_relaxed_by_dft": {"cubic_cell_side_angstrom": 12.867, "positions_angstrom": {"As": [[1.682, 8.446, 6.632], [3.147, 5.65, 0.278], [9.969, 8.237, 12.805], [12.233, 9.187, 6.915], [8.042, 6.688, 12.378], [12.346, 11.282, 5.623], [4.254, 0.736, 6.46], [2.526, 2.568, 6.874], [6.69, 5.893, 2.349], [2.208, 4.606, 2.273], [5.468, 4.637, 0.503], [0.101, 5.603, 10.682], [1.332, 2.656, 4.658], [11.899, 2.033, 5.304], [0.248, 5.837, 5.81], [4.482, 3.353, 2.462], [5.408, 4.856, 4.2], [4.658, 7.238, 1.564], [11.483, 7.505, 5.278], [3.448, 6.315, 3.578], [5.307, 0.937, 2.406], [3.678, 1.091, 0.534]], "Ge": [[4.497, 1.917, 10.248], [7.388, 2.195, 7.983], [10.923, 2.486, 3.091], [8.65, 10.354, 12.815], [0.907, 1.903, 10.046], [10.749, 8.577, 10.517], [3.752, 0.192, 4.108], [3.183, 11.831, 11.899], [5.93, 8.218, 5.945], [3.427, 10.628, 4.295], [7.737, 7.981, 8.719], [11.661, 11.911, 10.901], [9.908, 11.834, 3.097], [11.201, 4.429, 5.492], [12.797, 10.203, 3.452], [6.784, 8.265, 10.971], [8.013, 3.449, 10.959], [4.265, 7.965, 8.739], [9.359, 6.915, 6.871], [9.181, 0.945, 10.12], [11.214, 3.629, 12.816]], "S": [[10.091, 11.151, 5.218], [8.684, 5.667, 10.455], [5.422, 3.234, 8.793], [5.232, 9.274, 4.09], [11.83, 11.634, 1.983], [1.629, 0.657, 3.6], [6.611, 10.313, 11.919], [9.057, 3.424, 0.204], [4.686, 7.444, 10.856], [11.685, 6.866, 9.372], [12.532, 9.907, 10.937], [7.412, 0.1, 9.055], [11.694, 8.313, 3.13], [9.769, 12.325, 12.146], [3.837, 12.697, 9.865], [12.294, 2.252, 1.3], [2.029, 9.777, 2.751], [11.107, 12.838, 9.009], [0.978, 1.256, 7.896], [7.881, 7.645, 5.149], [2.115, 8.415, 8.866], [9.385, 4.596, 6.792]], "Se": [[0.666, 0.269, 11.813], [6.342, 1.645, 5.792], [5.848, 9.676, 7.912], [9.361, 9.793, 9.088], [2.596, 3.329, 10.789], [2.59, 10.723, 6.483], [10.202, 4.723, 3.244], [8.061, 10.618, 2.222], [9.0, 1.13, 2.874], [4.687, 6.434, 6.973], [5.739, 1.733, 12.248], [12.138, 5.829, 0.083], [11.737, 3.334, 10.376]]}}, "run_times": ["a learned potential's quench at 0.5 K/ps in LAMMPS, 4 melts to a run, 4 runs (399 to 400 atoms): 7,908 to 7,999 s each on 4 vCPUs (AMD EPYC).", "a learned potential's quench of 6 small cells in LAMMPS (82 atoms): 294 s on 4 vCPUs (AMD EPYC).", "r²SCAN-D3 relaxation, 6 runs (77 to 82 atoms): 85 to 122 s each on 16 vCPUs (AMD EPYC).", "r²SCAN-D3 single point, 6 runs (77 to 82 atoms): 7 to 37 s each on 16 vCPUs (AMD EPYC, Intel Xeon).", "HSE06 single point, 6 runs (77 to 82 atoms): 21 to 79 s each on 16 vCPUs (AMD EPYC, Intel Xeon)."]}